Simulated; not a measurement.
{"formula": "YRh2Si", "space_group": "Cmcm", "property": "electric field gradients and quadrupole couplings", "method": {"name": "r²SCAN", "program": "dft", "known_error": "In our tests on 74 crystals, 83 quadrupole couplings of various elements lay typically 10% from the measured ones, and within 25% four times in five, though small ones can be far off."}, "notes": ["The gradients are for atoms at rest. Vzz is the tensor's principal value of largest size. A site's number counts its element's sites in the structure's order."], "caution": "Some of these results are doubtful; see the notes after them.", "values": {"sites": {"Y": {"Vzz_1e21_V_per_m2": -2.99, "asymmetry": 0.42}, "Rh1": {"Vzz_1e21_V_per_m2": -6.78, "asymmetry": 0.78, "Vzz_axis": "along b (towards a neighbouring Si)"}, "Rh2": {"Vzz_1e21_V_per_m2": 5.43, "asymmetry": 0.11, "Vzz_axis": "along b"}, "Si": {"Vzz_1e21_V_per_m2": -2.35, "asymmetry": 0.07}}}, "structure": {"cell": {"a": 3.986, "b": 17.412, "c": 4.044}, "sites": [["Y", "4c", 0, 0.0979, 0.25], ["Rh", "4c", 0, 0.455, 0.25], ["Rh", "4c", 0, 0.7498, 0.25], ["Si", "4c", 0, 0.3228, 0.25]], "relaxed_in": "r²SCAN", "starting_structure": "a guess, made by putting other elements into another crystal's structure, and relaxing or resizing it with learned potentials"}, "ground_state": {"method": "r²SCAN", "program": "dft", "energy_above_hull_meV_per_atom": 0, "magnetic_order": "none"}, "notes_on_the_results": {"notes": ["By Löwdin's projections, Rh1's d orbitals hold 8.47 electrons, and dxy + dx²−y² − (dxz + dyz)/2 − dz² is +0.17, with z along the axis of Vzz; Rh2's d orbitals hold 8.41 electrons, and dxy + dx²−y² − (dxz + dyz)/2 − dz² is −0.15, with z along the axis of Vzz. These counts move charge from anions to cations, so they compare only between sites with like neighbours, and to about 0.03 electron. A positive imbalance makes Vzz more positive, but uneven p orbitals, which aren't counted, often outweigh it.", "At Y and Si, a coarser mesh of k-points may change the gradient by up to a quarter, or by 0.04 × 10²¹ V/m² where it is small."]}, "run_times": {"this_property": ["r²SCAN single point with electric field gradients, 2 runs (8 atoms): 18 s (2,940 k-points) and 18 s (1,404 k-points) on 16 vCPUs (AMD EPYC).", "r²SCAN single point (8 atoms, 630 k-points): 26 s on 4 vCPUs (AMD EPYC).", "Together these used 11 vCPU-minutes."]}}